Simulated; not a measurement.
{"material": "C2/c Nb₂O₅(100) on I-42d AgAlTe₂(101)", "family": "junctions of semiconductors and insulators", "design": {"substrate": "AgAlTe2", "film": "Nb2O5", "fit": 1}, "method": "One abrupt interface between two stoichiometric slabs in vacuum, at 0 K, with the film strained to the substrate. Indices are on the axes of each space group's standard setting. Each crystal was relaxed beforehand in r²SCAN+rVV10 in VASP. The learned potential PET-MAD ranked its faces and endings, and with D3 chose the arrangement, and but for magnetic metals and some other magnets set the film's thinning and inner displacements and each slab's far face, which DFT holds as they are. r²SCAN+rVV10 in our DFT code (PAW, 480 eV, dipole correction) relaxed up to 6 Å on each side of the interface, and the same atoms of each slab alone, for up to three pairs of endings. The values are those of the pair with the highest work of separation less the cost of its two cuts, which is the potential's less what the bare slabs gain in DFT. Band edges are those of the unstrained bulk crystals in HSE06, plus any spin–orbit shift from r²SCAN in VASP, lined up by the atoms' potentials in each slab's middle, and followed to the interface along any field there.", "check_against_measurements": {"summary": "The valence offsets were compared with published measurements on 103 pairs, whatever face was measured, and the conduction offsets on 40, many of them derived from measured gaps. They were 0.91 and 0.93 eV off (root mean square). Half of the valence offsets were within 0.38 eV, but 19 missed by over 1 eV, and the worst by 3.9 eV. Sorted afterwards, those with a face that is said to be made neutral by a partly filled plane, or with a warning of a field, did no better than predicting no change, and those with a gap of over 6 eV were about 1.2 eV off. The work and the dipole are unchecked. About a fifth of the library was added after this comparison: most of its magnets, ordered alloys and semimetals, every crystal of over 24 atoms, and those with Pr, Nd or a noble gas.", "properties": {"valence offset": {"bar": "missed, with a mean error in a change of 0.92 eV, against a bar of 0.35 and 1.76 for predicting no change", "least_change_taken_as_resolved": "0.95 eV"}, "conduction offset": {"bar": "missed, with a mean error in a change of 0.70 eV, against a bar of 0.35 and 1.42 for predicting no change", "least_change_taken_as_resolved": "0.95 eV"}}}, "known_limit": "Our DFT code often warns that a k-mesh, which is shifted off Γ, lacks the crystal's symmetry. For 107 bulk crystals with that warning, the HSE06 gaps were within 0.1 eV of VASP's. Its effect on the slabs is untested.", "warnings": ["Nothing tests how far the two crystals would react in time, or whether this interface could be grown. Other faces, endings or oxygen contents can give very different values."], "caution": "Some of these results are doubtful; see the notes after them.", "substrate": {"formula": "AgAlTe2", "space_group": "I-42d", "lattice_lengths_A": [6.338, 6.338, 12.03], "face": "(101)", "cells_in_the_ending": 1, "outer_planes_before_relaxing": "Te, Al at 0.6 Å, Te at 1.3 Å, Al at 2.0 Å", "on_the_relaxed_bare_face": "each element's outermost atom lies at a depth of 0.0 Å for Te, 1.3 Å for Al and 3.2 Å for Ag", "hse06_gap_eV": 1.96, "r2scan_rvv10_gap_without_spin_orbit_coupling_eV": 1.71, "spin_orbit_coupling_included": true, "bare_ionisation_energy_eV": 5.55, "bare_electron_affinity_eV": 3.58}, "film": {"formula": "Nb2O5", "space_group": "C2/c", "lattice_lengths_A": [12.77, 4.868, 5.545], "face": "(100)", "cells_in_the_ending": 1, "outer_planes_before_relaxing": "O₂, Nb₂ at 0.8 Å, O₂ at 1.2 Å, O₂ at 2.5 Å", "on_the_relaxed_bare_face": "each element's outermost atom lies at a depth of 0.0 Å for O and 0.7 Å for Nb", "note": "The lattice lengths are the unstrained crystal's, and the bare levels the strained film's.", "hse06_gap_eV": 4.11, "r2scan_rvv10_gap_without_spin_orbit_coupling_eV": 3.09, "spin_orbit_coupling_included": true, "bare_ionisation_energy_eV": 8.56, "bare_electron_affinity_eV": 4.46}, "fit": "3 cells of Nb₂O₅(100) on 2 of AgAlTe₂(101), with [01-1] along [11-1], in 86.2 Å² and 190 atoms; the film is strained by +4.8% and +1.5% in the plane and −2.2% along its normal", "values": {"valence_offset_eV": -3.55, "conduction_offset_eV": -1.4, "work_of_separation_J_per_m2": 0.59, "shortest_distance_across_A": 1.73, "interface_dipole_eV": -0.53, "alignment": "staggered (type II), with the lower conduction edge in Nb₂O₅ and the higher valence edge in AgAlTe₂"}, "standard_errors": {}, "definitions": {"valence_offset_eV": "The film's valence edge less the substrate's.", "conduction_offset_eV": "The film's conduction edge less the substrate's.", "work_of_separation_J_per_m2": "The energy to part the interface into two relaxed slabs, with the film still strained.", "shortest_distance_across_A": "The shortest distance between an atom of the substrate and one of the film.", "interface_dipole_eV": "How far joining raises the film's levels against the substrate's, from where a common vacuum level puts them."}, "search": ["the learned potential PET-MAD, with D3's dispersion, relaxed 32 placings of 2 pairs of endings, and has a work of separation of 0.66 J/m² for this one", "AgAlTe₂ ends, before relaxing and in one cell of its face, in Te, Al at 0.6 Å, Te at 1.3 Å, Al at 2.0 Å", "Nb₂O₅ ends, before relaxing and in one cell of its face, in O₂, Nb₂ at 0.8 Å, O₂ at 1.2 Å, O₂ at 2.5 Å"], "other_endings": ["in the same DFT with AgAlTe₂ ending in Ag, Te at 0.7 Å, Ag at 1.4 Å, Te at 2.2 Å, which ranks 0.29 J/m² behind: valence offset −3.11 eV, conduction offset −0.96 eV, dipole +0.02 eV and work of separation 0.30 J/m², with a bare ionisation energy of 5.44 eV for AgAlTe₂ and O–Ag nearest across (its joined cell's furthest atom, of Ag, moved 1.70 Å; less sure, for a rearranged joined cell and a rearranged bare slab)"], "bonding": "shortest distance across 1.73 Å (O–Al, the film's atom first); contacts within 1.17 times their covalent radii and 0.7 Å of both atoms' shortest: O–Al 1.2 per nm² at 1.73 Å, Nb–Te 2.3 per nm² at 3.15–3.17 Å", "structure": {"cell_A": [[-3.169, 6.799, 0.0], [-9.507, -6.799, 0.0], [0.0, 0.0, 53.76]], "symbols": "Ag Te Ag Te Al Te Al Te Ag Te Ag Te Al Te Al Te Ag Te Ag Te Al Te Al Te Ag Te Ag Te Al Te Al Te Ag Te Ag Te Al Te Al Te Ag Te Ag Te Al Te Al Te Ag Te Ag Te Al Te Al Te Ag Te Ag Te Al Te Al Te O O Nb Nb O O O O O O Nb Nb O O O O Nb Nb O O O O O O Nb Nb O O O O Nb Nb O O O O O O Nb Nb O O O O Nb Nb O O O O O O Nb Nb O O O O Nb Nb O O O O O O Nb Nb O O O O Nb Nb O O O O O O Nb Nb O O O O Nb Nb O O O O O O Nb Nb O O O O Nb Nb O O O O O O Nb Nb O O O O Nb Nb O O O O O O Nb Nb O O", "substrate_atoms": 64, "positions_from_the_learned_potential_A": [[-9.74, -4.37, 7.37], [-2.22, 3.92, 6.55], [-9.89, -1.52, 8.02], [-4.59, 1.1, 8.48], [-3.08, 3.26, 8.9], [-7.75, -1.51, 9.72], [-9.49, -6.19, 10.4], [-1.57, 2.61, 10.97], [-9.51, -2.06, 11.81], [-4.88, 0.01, 12.51], [-3.17, 2.07, 13.21], [-7.92, -2.6, 14.02], [-3.17, 6.21, 14.61], [-1.46, 1.48, 15.31], [-9.51, -3.25, 16.01], [-11.09, -1.24, 16.6], [-3.17, 0.89, 17.41], [-4.88, 2.96, 18.11], [-3.17, 5.03, 18.81], [-1.58, 0.36, 19.63], [-9.51, -4.43, 20.22], [-10.96, -2.36, 20.92], [-9.51, -0.29, 21.62], [-4.75, 1.72, 22.21], [-3.14, 3.82, 23.13], [-8.08, -0.81, 23.73], [-9.35, -5.82, 24.48], [-10.78, -3.48, 25.12], [-9.49, -1.25, 25.95], [-4.62, 0.47, 26.73], [-3.49, 2.7, 26.23], [-7.69, -1.79, 27.68], [-6.57, 2.42, 7.37], [-5.39, -2.88, 6.55], [-3.55, -1.52, 8.02], [-10.93, 1.1, 8.48], [-6.25, -3.53, 8.9], [-4.58, 5.29, 9.72], [-6.32, 0.61, 10.4], [-7.91, 2.61, 10.97], [-3.17, -2.06, 11.81], [-11.22, 0.01, 12.51], [-9.51, 2.07, 13.21], [-4.75, 4.2, 14.02], [-6.34, -0.59, 14.61], [-7.79, 1.48, 15.31], [-6.34, 3.55, 16.01], [-4.75, -1.24, 16.6], [-9.51, 0.89, 17.41], [-8.05, -3.84, 18.11], [-6.34, -1.77, 18.81], [-7.92, 0.36, 19.63], [-6.34, 2.37, 20.22], [-4.62, -2.36, 20.92], [-3.17, -0.29, 21.62], [-7.92, -5.08, 22.21], [-6.39, -2.91, 23.04], [-1.74, -0.89, 23.7], [-6.22, 1.14, 24.54], [-7.98, 3.2, 25.18], [-3.28, -1.57, 25.76], [-11.09, 0.61, 26.8], [-6.45, -4.02, 27.23], [-4.6, 4.62, 27.44], [-7.03, -5.01, 47.21], [-9.62, -3.74, 47.15], [-9.1, 0.23, 46.49], [-7.6, -3.36, 46.46], [-8.5, -1.56, 46.58], [-11.17, -0.45, 46.46], [-7.92, -3.83, 44.66], [-9.0, 0.7, 44.67], [-9.0, -1.61, 43.32], [-11.42, 0.01, 43.33], [-8.09, -3.1, 42.91], [-9.72, 0.3, 42.94], [-2.43, 4.38, 42.16], [-7.43, 0.36, 42.18], [-7.48, -2.34, 41.09], [-9.86, -0.6, 41.08], [-11.32, -1.65, 40.33], [-7.59, -0.53, 40.32], [-10.4, -3.14, 39.94], [-5.88, -0.27, 39.92], [-8.38, -0.96, 38.61], [-11.56, -0.86, 38.61], [-9.53, 1.32, 37.28], [-8.77, -3.82, 37.3], [-8.61, -0.18, 36.89], [-7.06, -3.56, 36.9], [-7.17, -1.74, 36.13], [-10.07, -1.23, 36.14], [-7.98, 0.59, 35.02], [-7.2, -4.46, 35.03], [-6.54, -1.0, 34.34], [-10.22, -2.1, 34.33], [-10.92, -0.17, 33.89], [-8.53, -1.86, 33.9], [-10.99, -2.36, 32.5], [-6.75, -0.4, 32.54], [-6.54, -2.83, 30.84], [-8.98, -1.2, 30.78], [-10.78, -1.75, 30.8], [-7.02, -1.04, 30.81], [-9.86, -3.54, 30.09], [-8.81, 2.6, 28.73], [-2.8, 4.06, 47.21], [-2.22, -1.47, 47.15], [-1.71, 2.5, 46.49], [-3.37, 5.7, 46.46], [-1.11, 0.7, 46.58], [-3.78, 1.81, 46.46], [-3.69, 5.23, 44.66], [-1.6, 2.97, 44.67], [-1.61, 0.66, 43.32], [-4.03, 2.28, 43.33], [-3.87, 5.96, 42.91], [-2.32, 2.56, 42.94], [-4.54, -0.16, 42.16], [-9.54, -4.17, 42.18], [-3.25, 6.72, 41.09], [-2.47, 1.67, 41.08], [-3.93, 0.62, 40.33], [-9.7, -5.06, 40.32], [-3.0, -0.88, 39.94], [-7.99, -4.8, 39.92], [-0.98, 1.3, 38.61], [-4.16, 1.4, 38.61], [-2.14, 3.59, 37.28], [-4.55, 5.25, 37.3], [-1.22, 2.09, 36.89], [-2.84, 5.51, 36.9], [-9.29, -6.28, 36.13], [-2.67, 1.04, 36.14], [-10.13, -3.92, 35.04], [-3.01, 4.6, 35.03], [-8.66, -5.5, 34.36], [-2.8, 0.14, 34.32], [-3.52, 2.05, 33.89], [-1.11, 0.41, 33.88], [-3.67, -0.31, 32.62], [-8.9, -4.64, 32.64], [-11.55, 0.09, 30.59], [-1.73, 1.14, 31.18], [-3.57, 0.14, 30.83], [-9.54, -5.15, 30.97], [-2.37, -1.1, 30.14], [-2.93, 4.38, 30.03], [-4.91, -0.47, 47.21], [-7.5, 0.8, 47.15], [-3.82, -2.03, 46.49], [-5.48, 1.17, 46.46], [-6.39, 2.97, 46.58], [-5.89, -2.72, 46.46], [-5.8, 0.7, 44.66], [-3.72, -1.56, 44.67], [-6.89, 2.92, 43.32], [-6.14, -2.26, 43.33], [-5.98, 1.43, 42.91], [-4.44, -1.97, 42.94], [-6.65, -4.69, 42.16], [-5.32, 4.89, 42.18], [-5.36, 2.19, 41.09], [-4.58, -2.86, 41.08], [-6.04, -3.91, 40.33], [-5.48, 4.0, 40.32], [-8.28, 1.39, 39.94], [-3.77, 4.27, 39.92], [-6.26, 3.57, 38.61], [-6.28, -3.13, 38.61], [-4.25, -0.95, 37.28], [-6.66, 0.71, 37.3], [-6.5, 4.35, 36.89], [-4.95, 0.97, 36.9], [-5.06, 2.79, 36.13], [-7.95, 3.3, 36.14], [-2.69, -1.66, 35.03], [-5.09, 0.07, 35.04], [-4.46, 3.52, 34.3], [-8.1, 2.39, 34.17], [-5.65, -2.51, 33.92], [-6.36, 2.72, 33.85], [-8.65, 2.02, 32.42], [-4.53, 4.22, 32.45], [-4.23, 2.03, 30.51], [-6.64, 3.43, 30.6], [-8.2, 2.49, 30.51], [-4.68, 3.86, 30.64], [-7.5, 0.82, 30.18], [-5.17, -0.58, 30.19]], "relaxed_positions_A": [[-9.74, -4.37, 7.37], [-2.22, 3.92, 6.55], [-9.89, -1.52, 8.02], [-4.59, 1.1, 8.48], [-3.08, 3.26, 8.9], [-7.75, -1.51, 9.72], [-9.49, -6.19, 10.4], [-1.57, 2.61, 10.97], [-9.51, -2.06, 11.81], [-4.88, 0.01, 12.51], [-3.17, 2.07, 13.21], [-7.92, -2.6, 14.02], [-3.17, 6.21, 14.61], [-1.46, 1.48, 15.31], [-9.51, -3.25, 16.01], [-11.09, -1.24, 16.6], [-3.17, 0.89, 17.41], [-4.88, 2.96, 18.11], [-3.17, 5.03, 18.81], [-1.58, 0.36, 19.63], [-9.51, -4.43, 20.22], [-10.96, -2.36, 20.92], [-9.51, -0.29, 21.62], [-4.75, 1.72, 22.21], [-3.08, 3.77, 23.17], [-8.07, -0.79, 23.75], [-9.3, -5.88, 24.48], [-10.71, -3.51, 25.17], [-9.5, -1.23, 25.94], [-4.59, 0.48, 26.75], [-3.47, 2.71, 26.17], [-7.65, -1.77, 27.68], [-6.57, 2.42, 7.37], [-5.39, -2.88, 6.55], [-3.55, -1.52, 8.02], [-10.93, 1.1, 8.48], [-6.25, -3.53, 8.9], [-4.58, 5.29, 9.72], [-6.32, 0.61, 10.4], [-7.91, 2.61, 10.97], [-3.17, -2.06, 11.81], [-11.22, 0.01, 12.51], [-9.51, 2.07, 13.21], [-4.75, 4.2, 14.02], [-6.34, -0.59, 14.61], [-7.79, 1.48, 15.31], [-6.34, 3.55, 16.01], [-4.75, -1.24, 16.6], [-9.51, 0.89, 17.41], [-8.05, -3.84, 18.11], [-6.34, -1.77, 18.81], [-7.92, 0.36, 19.63], [-6.34, 2.37, 20.22], [-4.62, -2.36, 20.92], [-3.17, -0.29, 21.62], [-7.92, -5.08, 22.21], [-6.41, -2.9, 23.02], [-1.72, -0.92, 23.7], [-6.18, 1.14, 24.55], [-7.96, 3.2, 25.15], [-3.28, -1.56, 25.73], [-11.09, 0.62, 26.85], [-6.42, -4.01, 27.18], [-4.6, 4.59, 27.45], [-7.03, -5.01, 47.13], [-9.62, -3.74, 47.07], [-9.11, 0.23, 46.42], [-7.6, -3.37, 46.38], [-8.51, -1.57, 46.51], [-11.17, -0.46, 46.39], [-7.92, -3.84, 44.59], [-9.0, 0.7, 44.6], [-9.01, -1.62, 43.24], [-11.43, 0.01, 43.26], [-8.1, -3.11, 42.84], [-9.72, 0.29, 42.86], [-2.43, 4.37, 42.09], [-7.43, 0.36, 42.1], [-7.48, -2.35, 41.01], [-9.87, -0.6, 41.0], [-11.33, -1.65, 40.26], [-7.59, -0.54, 40.24], [-10.4, -3.15, 39.86], [-5.88, -0.27, 39.85], [-8.38, -0.97, 38.53], [-11.56, -0.87, 38.54], [-9.53, 1.32, 37.21], [-8.77, -3.82, 37.22], [-8.61, -0.18, 36.82], [-7.06, -3.56, 36.83], [-7.18, -1.75, 36.06], [-10.07, -1.23, 36.07], [-7.99, 0.58, 34.96], [-7.2, -4.46, 34.96], [-6.54, -0.99, 34.25], [-10.24, -2.12, 34.24], [-10.92, -0.17, 33.83], [-8.54, -1.86, 33.84], [-11.01, -2.36, 32.45], [-6.76, -0.42, 32.48], [-6.55, -2.86, 30.84], [-9.0, -1.2, 30.79], [-10.81, -1.72, 30.74], [-7.06, -1.09, 30.7], [-9.88, -3.52, 30.04], [-8.78, 2.61, 28.7], [-2.81, 4.05, 47.13], [-2.23, -1.47, 47.07], [-1.71, 2.49, 46.42], [-3.37, 5.7, 46.38], [-1.11, 0.7, 46.51], [-3.78, 1.81, 46.39], [-3.7, 5.23, 44.59], [-1.61, 2.96, 44.6], [-1.61, 0.65, 43.24], [-4.03, 2.27, 43.26], [-3.87, 5.96, 42.84], [-2.33, 2.56, 42.86], [-4.54, -0.16, 42.09], [-9.55, -4.18, 42.1], [-3.25, 6.72, 41.01], [-2.47, 1.67, 41.0], [-3.93, 0.62, 40.26], [-9.71, -5.07, 40.24], [-3.01, -0.88, 39.86], [-8.0, -4.8, 39.85], [-0.99, 1.3, 38.53], [-4.17, 1.4, 38.54], [-2.14, 3.58, 37.21], [-4.55, 5.24, 37.22], [-1.22, 2.08, 36.82], [-2.84, 5.5, 36.83], [-9.29, -6.28, 36.06], [-2.68, 1.03, 36.07], [-10.13, -3.93, 34.98], [-3.01, 4.61, 34.96], [-8.67, -5.5, 34.27], [-2.83, 0.14, 34.23], [-3.53, 2.05, 33.83], [-1.12, 0.42, 33.81], [-3.67, -0.31, 32.55], [-8.92, -4.64, 32.57], [-11.56, 0.09, 30.58], [-1.74, 1.17, 31.15], [-3.59, 0.13, 30.74], [-9.57, -5.13, 30.88], [-2.37, -1.08, 30.09], [-2.93, 4.37, 30.01], [-4.92, -0.48, 47.13], [-7.51, 0.79, 47.07], [-3.83, -2.04, 46.42], [-5.49, 1.17, 46.38], [-6.4, 2.96, 46.51], [-5.89, -2.73, 46.39], [-5.81, 0.69, 44.59], [-3.72, -1.57, 44.6], [-6.89, 2.92, 43.24], [-6.15, -2.26, 43.26], [-5.99, 1.42, 42.84], [-4.44, -1.97, 42.86], [-6.65, -4.69, 42.09], [-5.32, 4.89, 42.1], [-5.37, 2.19, 41.01], [-4.59, -2.87, 41.0], [-6.04, -3.92, 40.26], [-5.48, 4.0, 40.24], [-8.29, 1.39, 39.86], [-3.77, 4.26, 39.85], [-6.27, 3.57, 38.53], [-6.28, -3.14, 38.54], [-4.25, -0.95, 37.21], [-6.66, 0.71, 37.22], [-6.5, 4.35, 36.82], [-4.95, 0.97, 36.83], [-5.06, 2.78, 36.06], [-7.96, 3.3, 36.07], [-2.69, -1.67, 34.96], [-5.09, 0.07, 34.97], [-4.48, 3.54, 34.19], [-8.12, 2.38, 34.1], [-5.65, -2.51, 33.86], [-6.36, 2.72, 33.78], [-8.68, 1.98, 32.4], [-4.54, 4.22, 32.38], [-4.24, 2.02, 30.41], [-6.65, 3.44, 30.57], [-8.2, 2.48, 30.45], [-4.7, 3.84, 30.53], [-7.48, 0.82, 30.18], [-5.18, -0.62, 30.16]], "largest_force_eV_per_A": 0.062}, "notes_on_the_results": {"warnings": ["The joined cell has rearranged, moving an atom of O in Nb₂O₅ by 2.4 Å, and another search could end elsewhere."]}, "run_times": ["structure search with the learned potential PET-MAD and D3 (190 atoms): 448 s on 16 vCPUs (Intel Xeon).", "r²SCAN+rVV10 potentials and edges of a bulk crystal in our DFT code, 2 runs (8 to 14 atoms): 5 to 8 s each on 16 vCPUs (AMD EPYC, Intel Xeon).", "HSE06 band edges of a bulk crystal in our DFT code, 2 runs (8 to 14 atoms): 17 to 19 s each on 16 vCPUs (AMD EPYC, Intel Xeon).", "r²SCAN+rVV10 relaxation of a slab in our DFT code, 5 runs (64 to 190 atoms): 65 to 972 s each on 16 vCPUs (AMD EPYC, Intel Xeon).", "r²SCAN+rVV10 single point of a slab in our DFT code, 5 runs (64 to 190 atoms): 51 to 303 s each on 16 vCPUs (Intel Xeon)."]}